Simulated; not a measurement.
{"reaction": "MoOF4 + Si(OOH)(OSiH3)3 → MoO(OOSi(OSiH3)3)F3 + HF", "site": "Si(OOH)(OSiH3)3 stands for a hydroperoxide. The surface is silica.", "what": "Exchange. It breaks Mo–F and H–O, and makes Mo–O and H–F.", "about": "In area-selective deposition, unwanted growth often starts at a few sites or flaws of the surface that should stay bare. This is one first reaction at such a site, of a precursor, a fragment of one, an inhibitor, a co-reactant or a by-product. The second reactant is a small molecule that stands for one site of a surface, and its other groups only cap the bonds that would go on into the solid. It's free in the gas, so it lacks the solid's stiffness, crowding and neighbouring sites, and a cap that bends round and binds can set a value or a trend. Each molecule is taken as a monomer, though some dimerise, as many of Al's do. The entropies and rates are those of two free molecules, so they don't give a chance of sticking to a surface. The reaction was listed by rule, so the same pair may react faster in another way, and its molecules may never have been made. A complex may be held by a cap, and needn't be the lowest. Formulas show which atoms were joined at the start, and no multiple bonds.", "method": {"program": "PySCF 2.15.1, in Gaussian basis sets with density fitting. Elements beyond Kr have scalar-relativistic core potentials, and lighter ones no relativity.", "search": "The learned potential OrbMol-v2 searched each molecule's shapes, conformers and spins. It sought the path from random guesses with the bonds half made, and by drawing the free molecules together, and followed each saddle down on both sides. Isomers of one complex are taken to interconvert freely.", "structures": "The lowest few forms of each molecule and the lowest path's saddles were relaxed in ωB97X-D3(BJ), in def2-TZVP with def2-SVP on C and H. So were that path's intermediates, and the reactants' complex and the deepest one where the potential binds them by over 34 kJ/mol, in one whole spin. That functional also gave the harmonic vibrations (by finite differences), the dipoles, the Mayer bond orders and the Hirshfeld charges, whose free atoms are spherical, spin-restricted Hartree–Fock ones.", "energies": "Single points on those structures in def2-TZVPD, with no counterpoise correction. ωB97M-V is the main method, and each molecule has the spin that is lowest in it. Open shells are unrestricted, and so is a singlet saddle, pair's complex or molecule with a partly filled d shell, where ωB97X-D3(BJ) finds that lower. Those states were tested for stability only in that functional, from which the others start. The d⁰ molecules of Cr, Ru and Os were tested too, unless a doubt says otherwise, but are taken as open shells only where all four functionals prefer that by 8 kJ/mol or more, since exact exchange favours it. Other singlet molecules are restricted and untested. r²SCAN has no exact exchange, and usually puts barriers too low. Spin–orbit coupling is left out, but for the levels of free O, OH and halogen atoms, which are from separate first-order PBE0 runs in our DFT code.", "thermal_terms": "Ideal gases at 1 bar, of rigid rotors with unscaled harmonic vibrations, each in one conformer. The entropy of modes under about 100 cm⁻¹ is damped by Grimme's formula. All the methods share these terms.", "rates": "Transition-state theory from the free reactants over each saddle, with Eckart's tunnelling. That is in series with their meeting, as hard spheres 5 Å across, and with the products' parting, by detailed balance with such a meeting (or for a single product, with its falling apart at kT/h). They're forward rates, in the limit of high pressure, with any complex in a steady state. An error of 10 kJ/mol changes one eightfold at 300 °C. The shared entropies' error can be tenfold too, and isn't in the spread."}, "known_errors": ["Against measurements on small molecules, ωB97M-V missed three of our five marks. Its reaction enthalpies are off by 7 kJ/mol on average (8%) in 27 cases with no transition metal, which passed, and by 20 (24%) in 14 with one, which missed. Its 16 rates of abstraction are off threefold on average, which passed. Its 12 other rates are off twentyfold, and their changes between like cases by 106%, which missed. The worst are its only two of transition metals: Ti(NMe2)4 with NH3 is ten million times too slow, for no known reason, and Fe(CO)4 with H2, which changes spin, 20,000 times too fast. Its 20 activation energies are off by 7 kJ/mol (42%), which missed. In that order CCSD(T), which lacks that Ti case, is off by 6%, 16%, elevenfold, eightfold and 21%. Four more cases have no calculated rate. Nearly all the rates are of silanes and germanes, and none is of Mo, W, Ru, Rh or Ir, nor of an exchange between centres, a silylation, an addition to an oxo or a transfer of O.", "In 47 random cases with a rate, most of them small, a separate search from other random starts gave one over ten times higher in 1 (2%), by 300,000 times, and over ten times lower in 2.", "DFT refines only the potential's lowest saddle for a stage, unless that fails. ", "No site's model was checked against a measurement on a surface. So a small difference between two sites may be chance."], "molecules": {"MoOF4": {"spin": "singlet", "reacting_bonds": ["Mo–F 1.84 Å, order 0.90"], "charges_e": ["Mo +1.13"], "dipole_D": 0.24, "symmetry_number": 4}, "Si(OOH)(OSiH3)3": {"spin": "singlet", "reacting_bonds": ["H–O 0.97 Å, order 0.96"], "dipole_D": 1.13, "symmetry_number": 1}, "MoO(OOSi(OSiH3)3)F3": {"search": "This form is from a further search, which started from a like molecule's form. It's 2 kJ/mol under the first search's in ωB97M-V, from which the path was sought.", "spin": "singlet", "reacting_bonds": ["Mo–O 1.88 Å, order 0.97"], "charges_e": ["Mo +1.05"], "dipole_D": 2.3, "symmetry_number": 1}, "HF": {"spin": "singlet", "reacting_bonds": ["H–F 0.93 Å, order 0.97"], "dipole_D": 1.9, "symmetry_number": 1}}, "reaction_enthalpy_at_298_K_kJ_mol": {"ωB97M-V": 2.6, "PW6B95-D3(BJ)": -8.6, "PBE0-D3(BJ)": 0.1, "r²SCAN-D4": 0.2, "range": "11.2 kJ/mol, of values near zero", "signs": "differ"}, "of_which_zero_point_kJ_mol": -7.2, "reaction_entropy_at_298_K_J_mol_K": -49.8, "ωB97M-V_reaction_free_energy_at_1_bar_kJ_mol": {"100 °C": 21.6, "200 °C": 27.0, "300 °C": 32.2, "400 °C": 37.4}, "paths": [{"whole_spin": "singlet", "tries": 224, "path": "The lowest found. A lower one may exist.", "stages": [{"saddle_between": "the reactants' complex and the products' complex, by descents on the potential, whose saddle is like this one", "imaginary_mode_cm-1": "570i", "enthalpy_over_the_free_reactants_at_298_K_kJ_mol": {"ωB97M-V": 24.2, "PW6B95-D3(BJ)": 19.9, "PBE0-D3(BJ)": 25.5, "r²SCAN-D4": 9.2, "range": "16.3 kJ/mol, 83% of their mean size", "signs": "agree"}, "of_which_zero_point_kJ_mol": -2.9, "entropy_at_298_K_J_mol_K": -214.7, "parting": ["Mo–F 2.20 Å, order 0.39", "H–O 1.18 Å, order 0.52"], "forming": ["Mo–O 2.19 Å, order 0.48", "H–F 1.19 Å, order 0.43"], "other_bonds_between_the_two": ["Mo–O 2.14 Å, order 0.36"], "charge_on_the_first_reactants_atoms_e": -0.12, "structure_Å": "Mo 0.00 0.00 0.00; F 1.09 -1.50 -0.26; F 0.12 -0.62 2.11; F 1.61 0.85 -0.23; F -0.44 1.60 0.84; O -0.69 0.26 -1.46; O -1.86 -0.53 1.03; H -1.05 -0.60 1.89; O -1.39 -1.61 0.22; Si -1.52 -3.22 0.84; O -3.09 -3.52 0.89; Si -4.28 -3.56 2.04; H -4.13 -2.38 2.94; H -4.16 -4.81 2.82; H -5.58 -3.51 1.33; O -0.89 -3.29 2.30; Si 0.59 -3.41 3.05; H 1.67 -3.09 2.09; H 0.72 -4.82 3.50; H 0.60 -2.51 4.22; O -0.74 -4.04 -0.28; Si 0.11 -4.06 -1.70; H 1.55 -4.18 -1.39; H -0.19 -2.82 -2.46; H -0.35 -5.24 -2.46"}], "lowest_complexes_found": [{"what": "the reactants' complex", "enthalpy_over_the_free_reactants_at_298_K_kJ_mol": {"ωB97M-V": -76.8, "PW6B95-D3(BJ)": -75.5, "PBE0-D3(BJ)": -69.1, "r²SCAN-D4": -74.3, "range": "7.7 kJ/mol, 10% of their mean size", "signs": "agree"}, "entropy_at_298_K_J_mol_K": -192.7, "parting": ["Mo–F 1.87 Å, order 0.82", "H–O 0.98 Å, order 0.93"], "forming": ["Mo–O 3.26 Å, order 0.03", "H–F 1.99 Å, order 0.03"], "other_bonds_between_the_two": ["Mo–O 2.39 Å, order 0.24"], "charge_on_the_first_reactants_atoms_e": -0.04}]}], "rates": {"°C": [100, 200, 300, 400], "log10_rate_constant_cm3_per_molecule_and_s": {"ωB97M-V": [-21.0, -20.1, -19.6, -19.1], "PW6B95-D3(BJ)": [-20.4, -19.7, -19.2, -18.8], "PBE0-D3(BJ)": [-21.1, -20.3, -19.7, -19.2], "r²SCAN-D4": [-18.9, -18.5, -18.2, -17.9], "range": [2.2, 1.8, 1.5, 1.3]}, "ωB97M-V_log10_chance_per_collision": [-11.3, -10.5, -10.0, -9.6], "ωB97M-V_limited_at_300_°C_by": "a saddle", "ωB97M-V_tunnelling_factor_at_the_highest_saddle": [1.3, 1.2, 1.1, 1.1]}, "doubts": ["Some of these results are doubtful; see the notes after them."], "notes_on_the_results": {"doubts": ["In the product the new group has bent back and binds the metal again (Mo–O 2.29 Å, order 0.23), which lowers its enthalpy and entropy. A surface may not allow that, unless it's by a neighbouring group of the site itself.", "The highest saddle is also held by another of the model's groups (Mo–O 2.14 Å, order 0.36). Unless that is a neighbouring group of the site itself, a surface may not offer it, so the saddle may lie too low."]}, "run_times": ["search over shapes, conformers and spins, with the learned potential OrbMol-v2, 4 runs (2 to 23 atoms): 12 to 138 s each on 4 vCPUs (AMD EPYC, Intel Xeon).", "ωB97X-D3(BJ) relaxations and vibrations, and single points in four functionals, in PySCF (6 atoms): 175 s on 8 vCPUs (AMD EPYC).", "ωB97X-D3(BJ) relaxations and vibrations, and single points in four functionals, in PySCF (19 atoms): 965 s on 16 vCPUs (AMD EPYC).", "ωB97X-D3(BJ) relaxations and vibrations, and single points in four functionals, in PySCF, 2 runs (23 atoms): 3,734 to 4,271 s each on 32 vCPUs (AMD EPYC, Intel Xeon).", "ωB97X-D3(BJ) relaxations and vibrations, and single points in four functionals, in PySCF (2 atoms): 10 s on 4 vCPUs (AMD EPYC).", "search for a reaction's path, with the learned potential OrbMol-v2, 2 runs (25 atoms): 820 to 960 s each on 16 vCPUs (AMD EPYC).", "ωB97X-D3(BJ) saddle search and vibrations, and single points in four functionals, in PySCF (25 atoms): 4,047 s on 32 vCPUs (Intel Xeon).", "ωB97X-D3(BJ) relaxation of a complex, its vibrations, and single points in four functionals, in PySCF (25 atoms): 6,479 s on 32 vCPUs (AMD EPYC)."]}